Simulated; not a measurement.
{"formula": "Sc3Au9Zn2", "space_group": "Immm", "property": "plasma frequency and Fermi velocity", "method": {"name": "r²SCAN", "program": "The DFT code and BoltzTraP2 26.3.1", "known_error": "In our tests on 28 metals, its plasma frequencies missed the measured ones by 13% in the median and were mostly too high, most of all in the magnets Fe and FeSn, at 1.7 and 2.6 times the measured."}, "notes": ["BoltzTraP2 interpolated the bands from 2494 irreducible k-points. The sums over the Fermi surface are at 300 K, without spin–orbit coupling. The plasma frequency is Drude's, unscreened. All electrons are taken to have one mean free path λ, which isn't calculated. Correlations that make electrons heavier are left out."], "caution": "The crystal's structure or ground state is in some doubt; see the notes after the results.", "structure": {"cell": {"a": 3.531, "b": 11.543, "c": 12.599}, "sites": [["Sc", "2a", 0, 0, 0], ["Sc", "4i", 0, 0, 0.2864], ["Au", "2d", 0.5, 0, 0.5], ["Au", "8l", 0, 0.3151, 0.1589], ["Au", "8l", 0, 0.3768, 0.3732], ["Zn", "4h", 0, 0.1831, 0.5]], "relaxed_in": "r²SCAN", "starting_structure": "a guess, made by putting other elements into a known structure and scaling its cell"}, "values": {"plasma_frequency_eV": 4.14, "rms_fermi_velocity_1e5_m_per_s": 5.08, "resistivity_times_mean_free_path_1e-16_ohm_m2": 16.2, "lowest_plasma_frequency_eV": 3.65, "highest_plasma_frequency_eV": 4.72, "resistivity_times_mean_free_path_along_best_axis_1e-16_ohm_m2": 12.2, "resistivity_times_mean_free_path_along_worst_axis_1e-16_ohm_m2": 20.9}, "ground_state": {"method": "r²SCAN", "program": "dft", "energy_above_hull_meV_per_atom": 111, "magnetic_order": "none"}, "notes_on_the_results": {"notes": ["The plasma frequency is 4.72 eV along a, 3.97 along c and 3.65 along b, with a root mean square of 4.14. On their own k-mesh, these sums have 0.46 states per eV and atom at the Fermi level.", "The resistivity times λ is 12.2 × 10⁻¹⁶ Ω m² along a, 17.9 along c and 20.9 along b, with a harmonic mean of 16.2.", "The remaining notes are on the crystal's structure and ground state.", "The crystal's relaxation moved far from the starting structure."]}, "run_times": {"this_property": ["r²SCAN single point with band energies, 12 runs (14 atoms, 192 k-points): from 10 s (bands at 64 k-points) to 93 s (bands at 832 k-points) on 16 vCPUs, summing to 8.6 min.", "BoltzTraP2, band interpolation and Boltzmann transport, 5 runs (14 atoms): from 6 s (8 bands, 64 irreducible k-points) to 47 s (9 bands, 2,494 irreducible k-points) on 4 vCPUs (AMD EPYC), summing to 80 s.", "Together these used 2.4 vCPU-hours."]}}